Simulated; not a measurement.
{"material": "Pnma K₂SO₄(010) on Pmmn CrSBr(001)", "family": "junctions of semiconductors and insulators", "design": {"substrate": "CrSBr", "film": "K2SO4", "fit": 1}, "method": "One abrupt interface between two stoichiometric slabs in vacuum, at 0 K, with the film strained to the substrate. Indices are on the axes of each space group's standard setting. Each crystal was relaxed beforehand in r²SCAN+rVV10 in VASP. The learned potential PET-MAD ranked its faces and endings, and with D3 chose the arrangement, and but for magnetic metals and some other magnets set the film's thinning and inner displacements and each slab's far face, which DFT holds as they are. r²SCAN+rVV10 in our DFT code (PAW, 480 eV, dipole correction) relaxed up to 6 Å on each side of the interface, and the same atoms of each slab alone, for up to three pairs of endings. The values are those of the pair with the highest work of separation less the cost of its two cuts, which is the potential's less what the bare slabs gain in DFT. Band edges are those of the unstrained bulk crystals in HSE06, plus any spin–orbit shift from r²SCAN in VASP, lined up by the atoms' potentials in each slab's middle, and followed to the interface along any field there.", "check_against_measurements": {"summary": "The valence offsets were compared with published measurements on 103 pairs, whatever face was measured, and the conduction offsets on 40, many of them derived from measured gaps. They were 0.91 and 0.93 eV off (root mean square). Half of the valence offsets were within 0.38 eV, but 19 missed by over 1 eV, and the worst by 3.9 eV. Sorted afterwards, those with a face that is said to be made neutral by a partly filled plane, or with a warning of a field, did no better than predicting no change, and those with a gap of over 6 eV were about 1.2 eV off. The work and the dipole are unchecked. About a fifth of the library was added after this comparison: most of its magnets, ordered alloys and semimetals, every crystal of over 24 atoms, and those with Pr, Nd or a noble gas.", "properties": {"valence offset": {"bar": "missed, with a mean error in a change of 0.92 eV, against a bar of 0.35 and 1.76 for predicting no change", "least_change_taken_as_resolved": "0.95 eV"}, "conduction offset": {"bar": "missed, with a mean error in a change of 0.70 eV, against a bar of 0.35 and 1.42 for predicting no change", "least_change_taken_as_resolved": "0.95 eV"}}}, "warnings": ["HSE06 can miss a magnet's gap by over 1 eV. It makes those of iron(III)'s and chromium(III)'s oxides too wide, and those of manganese(II)'s compounds too narrow.", "Only those faces of K₂SO₄ that have small cells were tried, so it may have one of lower energy.", "Nothing tests how far the two crystals would react in time, or whether this interface could be grown. Other faces, endings or oxygen contents can give very different values."], "substrate": {"formula": "CrSBr", "space_group": "Pmmn", "lattice_lengths_A": [3.525, 4.746, 7.974], "face": "(001)", "cells_in_the_ending": 1, "outer_planes_before_relaxing": "Br, Cr at 1.8 Å, S at 2.2 Å", "on_the_relaxed_bare_face": "each element's outermost atom lies at a depth of 0.0 Å for Br, 1.8 Å for Cr and 2.2 Å for S", "hse06_gap_eV": 1.73, "r2scan_rvv10_gap_without_spin_orbit_coupling_eV": 0.89, "spin_orbit_coupling_included": true, "bare_ionisation_energy_eV": 6.88, "bare_electron_affinity_eV": 5.14}, "film": {"formula": "K2SO4", "space_group": "Pnma", "lattice_lengths_A": [7.375, 5.676, 9.922], "face": "(010)", "cells_in_the_ending": 1, "outer_planes_before_relaxing": "O₂, K₄S₂O₄ at 1.2 Å, O₂ at 2.4 Å, O₂ at 2.8 Å", "on_the_relaxed_bare_face": "each element's outermost atom lies at a depth of 0.0 Å for O, 1.1 Å for K and 1.2 Å for S", "note": "The lattice lengths are the unstrained crystal's, and the bare levels the strained film's.", "hse06_gap_eV": 7.58, "r2scan_rvv10_gap_without_spin_orbit_coupling_eV": 6.41, "spin_orbit_coupling_included": false, "bare_ionisation_energy_eV": 7.57, "bare_electron_affinity_eV": -0.01}, "fit": "1 cell of K₂SO₄(010) on 4 of CrSBr(001), with [100] along [100], in 66.9 Å² and 170 atoms; the film is strained by −4.3% and −4.4% in the plane and +3.5% along its normal", "values": {"valence_offset_eV": -0.62, "conduction_offset_eV": 5.23, "work_of_separation_J_per_m2": 0.21, "shortest_distance_across_A": 3.2, "interface_dipole_eV": 0.07, "alignment": "straddling (type I), with the lower conduction edge in CrSBr and the higher valence edge in CrSBr"}, "standard_errors": {}, "definitions": {"valence_offset_eV": "The film's valence edge less the substrate's.", "conduction_offset_eV": "The film's conduction edge less the substrate's.", "work_of_separation_J_per_m2": "The energy to part the interface into two relaxed slabs, with the film still strained.", "shortest_distance_across_A": "The shortest distance between an atom of the substrate and one of the film.", "interface_dipole_eV": "How far joining raises the film's levels against the substrate's, from where a common vacuum level puts them."}, "search": ["the learned potential PET-MAD, with D3's dispersion, relaxed 32 placings, and has a work of separation of 0.23 J/m² for this one", "CrSBr ends, before relaxing and in one cell of its face, in Br, Cr at 1.8 Å, S at 2.2 Å", "K₂SO₄ ends, before relaxing and in one cell of its face, in O₂, K₄S₂O₄ at 1.2 Å, O₂ at 2.4 Å, O₂ at 2.8 Å", "the potential has no spin, and was given Al in place of Cr", "in the search, magnetic CrSBr kept its bulk's structure throughout"], "other_endings": [], "bonding": "shortest distance across 3.20 Å (O–Br, the film's atom first); contacts within 1.17 times their covalent radii and 0.7 Å of both atoms' shortest: K–Br 3.0 per nm² at 3.54 Å", "magnetism": ["bulk CrSBr is ferromagnetic, with 3.1 µB on Cr and 3.0 µB for each formula unit, which came lowest from 7 collinear starts in VASP's r²SCAN before it was relaxed, though another nearly ties with it; longer and non-collinear orders weren't tried, and the real crystal's may differ", "in our DFT code's spheres, which differ from VASP's, its magnetic atoms nearest the interface have 2.8 µB on Cr, against 2.8 µB on Cr at the bare face; inside the slab they have 2.8 µB on Cr", "CrSBr's spin–orbit shifts are for one arbitrary direction of its spins", "with spins started as in the bulk, the joined cell has 72.0 µB, and its parts 72.0"], "moments_of_the_structures_atoms_bohr_magnetons": [-0.0, 2.78, -0.11, -0.11, 2.78, -0.0, -0.0, 2.78, -0.11, -0.11, 2.79, -0.0, -0.0, 2.78, -0.11, -0.11, 2.79, -0.0, -0.0, 2.78, -0.11, -0.11, 2.78, -0.0, -0.0, 2.78, -0.11, -0.11, 2.79, -0.0, -0.0, 2.79, -0.12, -0.12, 2.78, -0.0, -0.0, 2.78, -0.11, -0.11, 2.78, -0.0, -0.0, 2.78, -0.11, -0.11, 2.79, -0.0, -0.0, 2.78, -0.12, -0.11, 2.78, -0.0, -0.0, 2.78, -0.11, -0.11, 2.78, -0.0, -0.0, 2.78, -0.11, -0.11, 2.79, -0.0, -0.0, 2.79, -0.11, -0.12, 2.79, -0.0, 0.0, 0.0, 0.0, 0.0, 0.0, 0.0, -0.0, -0.0, -0.0, -0.0, 0.0, 0.0, -0.0, -0.0, 0.0, 0.0, -0.0, -0.0, 0.0, 0.0, -0.0, -0.0, 0.0, 0.0, -0.0, -0.0, 0.0, 0.0, 0.0, 0.0, 0.0, 0.0, -0.0, -0.0, -0.0, -0.0, 0.0, 0.0, 0.0, 0.0, 0.0, 0.0, -0.0, -0.0, -0.0, -0.0, 0.0, -0.0, -0.0, -0.0, -0.0, -0.0, 0.0, 0.0, -0.0, -0.0, -0.0, -0.0, -0.0, -0.0, -0.0, -0.0, 0.0, 0.0, -0.0, -0.0, -0.0, -0.0, -0.0, -0.0, 0.0, 0.0, -0.0, -0.0, -0.0, -0.0, 0.0, 0.0, 0.0, 0.0, -0.0, -0.0, 0.0, 0.0, -0.0, -0.0, 0.0, 0.0, 0.0, 0.0, 0.0, 0.0, 0.0, 0.0, -0.0, -0.0, -0.0, -0.0], "structure": {"cell_A": [[7.051, 0.0, 0.0], [0.0, 9.492, 0.0], [0.0, 0.0, 57.6]], "symbols": "Br Cr S S Cr Br Br Cr S S Cr Br Br Cr S S Cr Br Br Cr S S Cr Br Br Cr S S Cr Br Br Cr S S Cr Br Br Cr S S Cr Br Br Cr S S Cr Br Br Cr S S Cr Br Br Cr S S Cr Br Br Cr S S Cr Br Br Cr S S Cr Br O O K K K K S S O O O O O O O O K K K K S S O O O O O O O O K K K K S S O O O O O O O O K K K K S S O O O O O O O O K K K K S S O O O O O O O O K K K K S S O O O O O O O O K K K K S S O O O O O O", "substrate_atoms": 72, "positions_from_the_learned_potential_A": [[0.0, 2.37, 6.95], [1.76, 2.37, 8.73], [1.76, 0.0, 9.13], [0.0, 2.37, 10.34], [0.0, 0.0, 10.74], [1.76, 0.0, 12.52], [0.0, 2.37, 14.92], [1.76, 2.37, 16.7], [1.76, 0.0, 17.1], [0.0, 2.37, 18.31], [0.0, 0.0, 18.72], [1.76, 0.0, 20.49], [0.0, 2.37, 22.9], [1.76, 2.37, 24.67], [1.76, 0.0, 25.08], [0.0, 2.37, 26.29], [0.0, 0.0, 26.69], [1.76, 0.0, 28.47], [0.0, 7.12, 6.95], [1.76, 7.12, 8.73], [1.76, 4.75, 9.13], [0.0, 7.12, 10.34], [0.0, 4.75, 10.74], [1.76, 4.75, 12.52], [0.0, 7.12, 14.92], [1.76, 7.12, 16.7], [1.76, 4.75, 17.1], [0.0, 7.12, 18.31], [0.0, 4.75, 18.72], [1.76, 4.75, 20.49], [0.0, 7.12, 22.9], [1.76, 7.12, 24.67], [1.76, 4.75, 25.08], [0.0, 7.12, 26.29], [0.0, 4.75, 26.69], [1.76, 4.75, 28.47], [3.53, 2.37, 6.95], [5.29, 2.37, 8.73], [5.29, 0.0, 9.13], [3.53, 2.37, 10.34], [3.53, 0.0, 10.74], [5.29, 0.0, 12.52], [3.53, 2.37, 14.92], [5.29, 2.37, 16.7], [5.29, 0.0, 17.1], [3.53, 2.37, 18.31], [3.53, 0.0, 18.72], [5.29, 0.0, 20.49], [3.53, 2.37, 22.9], [5.29, 2.37, 24.67], [5.29, 0.0, 25.08], [3.53, 2.37, 26.29], [3.53, 0.0, 26.69], [5.29, 0.0, 28.47], [3.53, 7.12, 6.95], [5.29, 7.12, 8.73], [5.29, 4.75, 9.13], [3.53, 7.12, 10.34], [3.53, 4.75, 10.74], [5.29, 4.75, 12.52], [3.53, 7.12, 14.92], [5.29, 7.12, 16.7], [5.29, 4.75, 17.1], [3.53, 7.12, 18.31], [3.53, 4.75, 18.72], [5.29, 4.75, 20.49], [3.53, 7.12, 22.9], [5.29, 7.12, 24.67], [5.29, 4.75, 25.08], [3.53, 7.12, 26.29], [3.53, 4.75, 26.69], [5.29, 4.75, 28.47], [3.62, 6.18, 50.65], [0.11, 8.06, 50.65], [1.37, 2.85, 49.28], [4.9, 1.9, 49.29], [6.14, 5.79, 49.6], [2.62, 8.45, 49.59], [6.65, 8.78, 49.49], [3.12, 5.46, 49.48], [0.14, 0.68, 49.48], [3.66, 4.07, 49.48], [5.18, 8.82, 49.45], [1.65, 5.42, 49.45], [0.08, 8.11, 48.23], [3.61, 6.12, 48.23], [2.83, 1.44, 47.73], [6.34, 3.31, 47.73], [1.56, 6.65, 46.54], [5.09, 7.58, 46.53], [3.82, 3.95, 46.48], [0.3, 0.79, 46.48], [3.34, 0.77, 46.5], [6.86, 3.97, 46.5], [2.82, 8.88, 46.47], [6.34, 5.35, 46.46], [4.81, 0.79, 46.52], [1.28, 3.95, 46.52], [6.36, 3.25, 45.31], [2.84, 1.49, 45.31], [3.61, 6.22, 44.76], [0.09, 8.01, 44.76], [1.35, 2.85, 43.55], [4.88, 1.89, 43.55], [6.15, 5.58, 43.55], [2.63, 8.66, 43.55], [6.64, 8.71, 43.55], [3.11, 5.52, 43.55], [0.1, 0.61, 43.55], [3.63, 4.13, 43.55], [5.17, 8.7, 43.55], [1.64, 5.53, 43.55], [0.09, 8.01, 42.35], [3.61, 6.22, 42.35], [2.83, 1.48, 41.82], [6.35, 3.27, 41.82], [1.56, 6.64, 40.61], [5.09, 7.6, 40.62], [3.81, 3.91, 40.61], [0.29, 0.83, 40.62], [3.33, 0.78, 40.62], [6.85, 3.96, 40.61], [2.81, 8.88, 40.62], [6.34, 5.35, 40.61], [4.8, 0.78, 40.62], [1.27, 3.95, 40.61], [6.35, 3.27, 39.41], [2.83, 1.47, 39.41], [3.61, 6.22, 38.88], [0.09, 8.01, 38.89], [1.35, 2.85, 37.68], [4.88, 1.89, 37.68], [6.15, 5.58, 37.68], [2.63, 8.66, 37.68], [6.64, 8.71, 37.68], [3.11, 5.52, 37.68], [0.1, 0.61, 37.68], [3.63, 4.13, 37.68], [5.17, 8.7, 37.68], [1.64, 5.53, 37.68], [0.09, 8.01, 36.47], [3.61, 6.22, 36.47], [2.82, 1.5, 35.91], [6.34, 3.24, 35.91], [1.56, 6.65, 34.72], [5.09, 7.59, 34.73], [3.84, 3.93, 34.74], [0.32, 0.82, 34.74], [3.36, 0.79, 34.72], [6.88, 3.95, 34.72], [2.82, 8.9, 34.72], [6.34, 5.33, 34.73], [4.83, 0.79, 34.77], [1.3, 3.94, 34.77], [6.42, 3.28, 33.48], [2.9, 1.47, 33.48], [3.61, 6.13, 33.09], [0.09, 8.11, 33.09], [1.42, 2.81, 31.79], [4.94, 1.94, 31.78], [6.13, 5.73, 31.74], [2.61, 8.51, 31.76], [6.63, 8.75, 31.83], [3.1, 5.49, 31.83], [0.16, 0.63, 31.77], [3.69, 4.12, 31.77], [5.16, 8.83, 31.92], [1.63, 5.4, 31.92], [0.03, 7.97, 30.68], [3.54, 6.28, 30.68]], "relaxed_positions_A": [[0.0, 2.37, 6.95], [1.76, 2.37, 8.73], [1.76, 0.0, 9.13], [0.0, 2.37, 10.34], [0.0, 0.0, 10.74], [1.76, 0.0, 12.52], [0.0, 2.37, 14.92], [1.76, 2.37, 16.7], [1.76, 0.0, 17.1], [0.0, 2.37, 18.31], [0.0, 0.0, 18.72], [1.76, 0.0, 20.49], [0.0, 2.37, 22.9], [1.76, 2.37, 24.67], [1.76, -0.0, 25.09], [0.0, 2.37, 26.28], [-0.0, -0.0, 26.7], [1.78, 0.02, 28.48], [0.0, 7.12, 6.95], [1.76, 7.12, 8.73], [1.76, 4.75, 9.13], [0.0, 7.12, 10.34], [0.0, 4.75, 10.74], [1.76, 4.75, 12.52], [0.0, 7.12, 14.92], [1.76, 7.12, 16.7], [1.76, 4.75, 17.1], [0.0, 7.12, 18.31], [0.0, 4.75, 18.72], [1.76, 4.75, 20.49], [0.0, 7.12, 22.9], [1.76, 7.12, 24.68], [1.77, 4.75, 25.08], [-0.0, 7.12, 26.29], [0.0, 4.74, 26.69], [1.75, 4.75, 28.48], [3.53, 2.37, 6.95], [5.29, 2.37, 8.73], [5.29, 0.0, 9.13], [3.53, 2.37, 10.34], [3.53, 0.0, 10.74], [5.29, 0.0, 12.52], [3.53, 2.37, 14.92], [5.29, 2.37, 16.7], [5.29, 0.0, 17.1], [3.53, 2.37, 18.31], [3.53, 0.0, 18.72], [5.29, 0.0, 20.49], [3.53, 2.37, 22.9], [5.29, 2.37, 24.67], [5.29, -0.0, 25.08], [3.53, 2.38, 26.28], [3.53, 0.01, 26.69], [5.28, -0.0, 28.48], [3.53, 7.12, 6.95], [5.29, 7.12, 8.73], [5.29, 4.75, 9.13], [3.53, 7.12, 10.34], [3.53, 4.75, 10.74], [5.29, 4.75, 12.52], [3.53, 7.12, 14.92], [5.29, 7.12, 16.7], [5.29, 4.75, 17.1], [3.53, 7.12, 18.31], [3.53, 4.75, 18.72], [5.29, 4.75, 20.49], [3.53, 7.12, 22.9], [5.29, 7.12, 24.68], [5.28, 4.75, 25.09], [3.53, 7.12, 26.29], [3.52, 4.75, 26.7], [5.3, 4.72, 28.48], [3.62, 6.18, 50.64], [0.1, 8.06, 50.64], [1.37, 2.85, 49.27], [4.9, 1.9, 49.29], [6.14, 5.79, 49.59], [2.62, 8.45, 49.58], [6.65, 8.78, 49.48], [3.12, 5.46, 49.48], [0.14, 0.68, 49.47], [3.66, 4.07, 49.47], [5.18, 8.82, 49.45], [1.65, 5.42, 49.44], [0.08, 8.11, 48.23], [3.61, 6.12, 48.23], [2.83, 1.44, 47.72], [6.34, 3.31, 47.72], [1.56, 6.65, 46.53], [5.09, 7.58, 46.53], [3.82, 3.95, 46.47], [0.3, 0.79, 46.47], [3.34, 0.77, 46.5], [6.86, 3.97, 46.49], [2.82, 8.88, 46.47], [6.34, 5.35, 46.45], [4.81, 0.79, 46.51], [1.28, 3.95, 46.51], [6.36, 3.25, 45.3], [2.84, 1.49, 45.3], [3.61, 6.22, 44.75], [0.09, 8.01, 44.75], [1.35, 2.85, 43.55], [4.88, 1.89, 43.54], [6.15, 5.58, 43.55], [2.63, 8.66, 43.54], [6.64, 8.71, 43.55], [3.11, 5.52, 43.55], [0.1, 0.61, 43.55], [3.63, 4.13, 43.55], [5.17, 8.7, 43.54], [1.64, 5.53, 43.55], [0.09, 8.01, 42.34], [3.61, 6.22, 42.34], [2.83, 1.48, 41.81], [6.35, 3.27, 41.81], [1.56, 6.64, 40.61], [5.09, 7.6, 40.61], [3.81, 3.91, 40.61], [0.29, 0.83, 40.61], [3.33, 0.78, 40.61], [6.85, 3.96, 40.61], [2.81, 8.88, 40.61], [6.34, 5.35, 40.61], [4.8, 0.78, 40.61], [1.27, 3.95, 40.61], [6.35, 3.27, 39.4], [2.83, 1.47, 39.4], [3.61, 6.22, 38.87], [0.09, 8.01, 38.88], [1.35, 2.85, 37.67], [4.88, 1.89, 37.67], [6.15, 5.58, 37.67], [2.63, 8.66, 37.67], [6.64, 8.71, 37.67], [3.11, 5.52, 37.67], [0.1, 0.61, 37.67], [3.63, 4.13, 37.67], [5.17, 8.7, 37.67], [1.64, 5.53, 37.67], [0.09, 8.01, 36.46], [3.61, 6.22, 36.46], [2.82, 1.5, 35.9], [6.35, 3.25, 35.9], [1.56, 6.65, 34.73], [5.09, 7.58, 34.73], [3.84, 3.93, 34.74], [0.32, 0.81, 34.75], [3.36, 0.79, 34.71], [6.88, 3.95, 34.71], [2.82, 8.9, 34.71], [6.35, 5.33, 34.72], [4.83, 0.79, 34.76], [1.3, 3.95, 34.75], [6.41, 3.27, 33.47], [2.89, 1.47, 33.47], [3.61, 6.13, 33.08], [0.08, 8.11, 33.08], [1.41, 2.81, 31.82], [4.94, 1.94, 31.81], [6.14, 5.73, 31.77], [2.61, 8.51, 31.78], [6.63, 8.75, 31.82], [3.11, 5.49, 31.82], [0.16, 0.63, 31.76], [3.69, 4.12, 31.75], [5.16, 8.84, 31.89], [1.63, 5.4, 31.9], [0.03, 7.96, 30.67], [3.55, 6.28, 30.67]], "largest_force_eV_per_A": 0.022}, "notes_on_the_results": {"warnings": ["In the slab of K₂SO₄, the elements' potentials have shifted from the bulk's by amounts that differ by 0.28 eV, and their mean places its edges.", "Real CrSBr is an antiferromagnet, whose ferromagnetic layers alternate in direction."]}, "run_times": ["structure search with the learned potential PET-MAD and D3 (170 atoms): 668 s on 16 vCPUs (AMD EPYC).", "r²SCAN+rVV10 potentials and edges of a bulk crystal in our DFT code, 2 runs (6 to 28 atoms): 9 to 11 s each on 16 vCPUs (AMD EPYC).", "HSE06 band edges of a bulk crystal in our DFT code (6 atoms): 20 s on 16 vCPUs (Intel Xeon).", "HSE06 band edges of a bulk crystal in our DFT code (28 atoms): 6 s on 60 vCPUs (AMD EPYC).", "r²SCAN+rVV10 relaxation of a slab in our DFT code, 3 runs (72 to 170 atoms): 17 to 479 s each on 16 vCPUs (AMD EPYC, Intel Xeon).", "r²SCAN+rVV10 single point of a slab in our DFT code, 3 runs (72 to 170 atoms): 14 to 604 s each on 16 vCPUs (AMD EPYC, Intel Xeon)."]}